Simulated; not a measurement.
{"series": "Thermal ALD from Cu(hfac)(cod) and AlH3(N(CH3)3)", "what_changes": "the film or its face", "about": "These values are gathered from the members' own records, and the series may have further members that aren't given here. A pair of members is compared in the methods that have both. The methods disagree on it if two put it in opposite orders, each by more than any stated margin, and it's otherwise too close to tell if one is within that margin. Signs are counted likewise. A percentage is null where the mean size is within the margin. Agreement between methods doesn't show that they're right.", "quantities": [{"quantity": "the lowest temperature at which one dose of the precursor by itself leaves a C atom a nm² in broken ligands, in K", "methods_and_checks": ["Our own mean-field simulations of thermal ALD on one face of the film, every 25 °C from 50 to 650 °C, with rate constants from plane-wave DFT: rev-vdW-DF2's structures and vibrations, and each functional's single points. Doses are 10 Pa of the precursor for 2 s and 100 Pa of each co-reactant for 10 s. optB88-vdW is close kin to rev-vdW-DF2, and RPBE has no dispersion, which can give a molecule a false barrier to landing. The model has only the film's own surface and buries free carbon only where a quantity says so, so it can miss the decomposition that ends a real window. It assumes that by-products never return, so that an uphill cycle can run, that a dose of Si or B limits itself, and that just one layer of a compound film can react in a cycle, and mixes freely. It also assumes that H and a co-reactant's own species don't crowd the precursor's, though in DFT's layers they do. Many windows rest on that, so a note gives rev-vdW-DF2's value with shared crowding where it differs. Each cycle has its own list of steps, whose choice can change a carbon-bearing precursor's growth hundreds of times, and decide whether there is any. A full layer can jam, since a step's products need their whole size in it, which can give a false lack of growth. Growth can be very sensitive to those sizes: making one residue 7% smaller cut one cycle's a hundredfold, and giving fragments that differ only in H their own sizes, in place of one, moved some onsets by over 200 K, in several functionals alike. Growth counts as the film's where it's near its composition, the precursor doesn't go on depositing with its residues, and no one foreign solid stays favoured, with over one atom a nm² of its foreign elements on the face, through all the doses (in unlimited growth, the precursor's) of the last cycle, or of most of the last ones where they swing. One usually is after some dose, so a real film may be impure. Growth doesn't count as self-limited where a longer dose of the precursor, or of a co-reactant with Al or Zn, was found to raise the deposit steeply, to several layers. All four functionals put every checked deposition from a halide, a carbonyl or RuO4 too far uphill, by about half of its enthalpy's mean size, so a lack of growth, or etching, may be false even where they agree. This model missed our pass mark against published processes (70% of each outcome right, and temperatures within 50 K, better than guessing their median and 75% in order). So did an earlier version, whose cases guided its changes. It ran at its own doses, on flat faces, and is fitted to no case, but wasn't built blind to any. Growth counted, self-limited or not, at any temperature that the paper tried, unless one foreign solid stayed favoured. The figures are rev-vdW-DF2's. Its new cases are too few for a pass. Of 6 processes that grew the metal, it grew it in 3, but all of those are just old cases with one more dose. In 6 that grew an oxide or a nitride, it grew no metal, but nothing else either. For 7 precursors, its temperatures of decomposition were a mean 219 K from the published ones (42% of the absolute temperature; +162 K with its sign), or 120 K (23%; +40 K) if their carbon can become graphite, against 85 K for guessing their median. Many of the published ones are only upper bounds, and one is disputed. On the old cases, which are no test of the changes, it grew the metal in 19 of the 24 that did (RPBE in 4, and rev-vdW-DF2 in 2 if every adsorbate crowds every other), and wrongly in 3 of the 11 that didn't. It was off by 78 K (16%; +58 K) in 18 lowest reported temperatures of growth, against 47 K for guessing, and by 267 K (50%; +255 K) in 8 of decomposition, or 126 K (24%; +37 K) with graphite, against 86 K. Temperatures outside 50 to 650 °C count as those ends, and without graphite 9 of the 15 precursors didn't decompose below 650 °C. Most of the processes that grew the metal burn the ligands of Ru, Rh or Ir, and none confirms the model's growth from a chloride, or of a silicide or an aluminide. The model also missed our pass mark on published processes for Co, Cu, Ni, Pt, W and four nitrides, with no silicide or aluminide among them. They were listed beforehand, but the model was then changed after runs on closely related cycles, and a few weren't calculated. In rev-vdW-DF2 it grew the metal in 13 of 15 that did (7 if every adsorbate crowds every other, and 4 in RPBE), though two of those were only a Cu precursor's own decomposition. The count stayed at 13 until more of nitrogen's steps were added, which made it 14, but that came after these results had been seen, so the gain is no test. It grew the metal in just 2 of 12 more that had been set aside as poorer tests. It grew a conducting nitride in 2 of 10 that did, and only from 450 °C. Of 28 that gave an oxide, another nitride or nothing, it wrongly grew the conductor in 11 (4 with that crowding), and nothing in 14. With O₂ or O₃ as the only co-reactant, all 12 processes of Co, Cu, Ni and W really gave oxides, but it gave the metal in 7. It was off by a mean 122 K (23% of the absolute temperature; +89 K with its sign) in 11 lowest reported temperatures of growth, most of all on the nitrides, against 79 K for guessing their median. In 11 temperatures of decomposition, many only bounds and none on Cu or Ni, it was off by 264 K (51%; +264 K), or 135 K (26%; +84 K) with graphite, against 66 K. Those figures count as 650 °C the 2 that didn't grow below that, and the 7 that didn't decompose (1 with graphite)."], "members": [{"member": "Cu(111)", "note": "None up to 923 K in RPBE. As the precursor lands, a ligand already lets go of much of its hold on the metal, so its binding includes that, and its first barriers aren't those of the whole molecule. Whether a search finds such a form is partly chance, and can make similar precursors' binding differ by over 2 eV. The precursor's carbon has no sink in the model's main runs, so any that stays shuts the face, and limits the growth by assumption. A lack of deposition by the precursor alone, or a window's upper end, is therefore no sign that it's stable. In the other limit, if its carbon can also become graphite with no barrier, which may be too easy, the precursor alone first goes on depositing at 50 °C in rev-vdW-DF2. Only bare C atoms and chains become graphite, so any other fragments can jam the face, and delay that by over 100 K.", "rev-vdW-DF2": 373.0, "r²SCAN+rVV10": 348.0, "optB88-vdW": 398.0}, {"member": "η₂-CuAl(001)", "note": "Perhaps lower in rev-vdW-DF2, r²SCAN+rVV10, optB88-vdW and RPBE. As the precursor lands, a ligand already lets go of much of its hold on the metal, so its binding includes that, and its first barriers aren't those of the whole molecule. Whether a search finds such a form is partly chance, and can make similar precursors' binding differ by over 2 eV. The precursor's carbon has no sink in the model's main runs, so any that stays shuts the face, and limits the growth by assumption. A lack of deposition by the precursor alone, or a window's upper end, is therefore no sign that it's stable. In the other limit, if its carbon can also become graphite with no barrier, which may be too easy, the precursor alone still stops up to 650 °C in rev-vdW-DF2. Other residues, or fragments that don't reach bare C, can still shut the face, so that is no sign of stability either. Near or below the simulated amounts of F* and O*, DFT's layers rebuild the face or react, so their saturation is unsure, and a real face may go on reacting.", "rev-vdW-DF2": 323.0, "r²SCAN+rVV10": 323.0, "optB88-vdW": 323.0, "RPBE": 323.0}, {"member": "θ-CuAl₂(001)", "note": "Perhaps lower in rev-vdW-DF2, r²SCAN+rVV10, optB88-vdW and RPBE. As the precursor lands, a ligand already lets go of much of its hold on the metal, so its binding includes that, and its first barriers aren't those of the whole molecule. Whether a search finds such a form is partly chance, and can make similar precursors' binding differ by over 2 eV. The precursor's carbon has no sink in the model's main runs, so any that stays shuts the face, and limits the growth by assumption. A lack of deposition by the precursor alone, or a window's upper end, is therefore no sign that it's stable. In the other limit, if its carbon can also become graphite with no barrier, which may be too easy, the precursor alone still stops up to 650 °C in rev-vdW-DF2. Other residues, or fragments that don't reach bare C, can still shut the face, so that is no sign of stability either. Near or below the simulated amounts of F* and O*, DFT's layers rebuild the face or react, so their saturation is unsure, and a real face may go on reacting.", "rev-vdW-DF2": 323.0, "r²SCAN+rVV10": 323.0, "optB88-vdW": 323.0, "RPBE": 323.0}, {"member": "θ-CuAl₂(101)", "note": "Perhaps lower in rev-vdW-DF2, optB88-vdW and RPBE. As the precursor lands, a ligand already lets go of much of its hold on the metal, so its binding includes that, and its first barriers aren't those of the whole molecule. Whether a search finds such a form is partly chance, and can make similar precursors' binding differ by over 2 eV. The precursor's carbon has no sink in the model's main runs, so any that stays shuts the face, and limits the growth by assumption. A lack of deposition by the precursor alone, or a window's upper end, is therefore no sign that it's stable. In the other limit, if its carbon can also become graphite with no barrier, which may be too easy, the precursor alone still stops up to 650 °C in rev-vdW-DF2. Other residues, or fragments that don't reach bare C, can still shut the face, so that is no sign of stability either. In r²SCAN+rVV10 the equations couldn't be integrated at some temperatures up to 400 °C, which count as giving no growth. Near or below the simulated amounts of F* and O*, DFT's layers rebuild the face or react, so their saturation is unsure, and a real face may go on reacting.", "rev-vdW-DF2": 323.0, "r²SCAN+rVV10": 348.0, "optB88-vdW": 323.0, "RPBE": 323.0}], "agreement": {"margin": 25.0, "all methods but RPBE": {"on_each_member's_sign": {"agree": 4, "disagree": 0}, "on_each_pair's_order": {"agree": 0, "disagree": 0, "too_close_to_tell": 6}}, "all methods": {"on_each_member's_sign": {"agree": 4, "disagree": 0}, "on_each_pair's_order": {"agree": 0, "disagree": 0, "too_close_to_tell": 6}}, "r²SCAN+rVV10 against rev-vdW-DF2": {"on_each_member's_sign": {"agree": 4, "disagree": 0}, "on_each_pair's_order": {"agree": 0, "disagree": 0, "too_close_to_tell": 6}, "mean_difference": 0.0, "mean_absolute_difference_as_percent_of_the_mean_size": 3.7, "mean_absolute_difference_in_changes_between_members_as_percent_of_their_mean_size": null}, "optB88-vdW against rev-vdW-DF2": {"on_each_member's_sign": {"agree": 4, "disagree": 0}, "on_each_pair's_order": {"agree": 3, "disagree": 0, "too_close_to_tell": 3}, "mean_difference": 6.25, "mean_absolute_difference_as_percent_of_the_mean_size": 1.9, "mean_absolute_difference_in_changes_between_members_as_percent_of_their_mean_size": null}, "RPBE against rev-vdW-DF2": {"on_each_member's_sign": {"agree": 3, "disagree": 0}, "on_each_pair's_order": {"agree": 0, "disagree": 0, "too_close_to_tell": 3}, "mean_difference": 0.0, "mean_absolute_difference_as_percent_of_the_mean_size": 0.0, "mean_absolute_difference_in_changes_between_members_as_percent_of_their_mean_size": null}}}, {"quantity": "the width of the film's window of self-limited growth up to 400 °C, in K (25 for each temperature in it)", "methods_and_checks": ["Our own mean-field simulations of thermal ALD on one face of the film, every 25 °C from 50 to 650 °C, with rate constants from plane-wave DFT: rev-vdW-DF2's structures and vibrations, and each functional's single points. Doses are 10 Pa of the precursor for 2 s and 100 Pa of each co-reactant for 10 s. optB88-vdW is close kin to rev-vdW-DF2, and RPBE has no dispersion, which can give a molecule a false barrier to landing. The model has only the film's own surface and buries free carbon only where a quantity says so, so it can miss the decomposition that ends a real window. It assumes that by-products never return, so that an uphill cycle can run, that a dose of Si or B limits itself, and that just one layer of a compound film can react in a cycle, and mixes freely. It also assumes that H and a co-reactant's own species don't crowd the precursor's, though in DFT's layers they do. Many windows rest on that, so a note gives rev-vdW-DF2's value with shared crowding where it differs. Each cycle has its own list of steps, whose choice can change a carbon-bearing precursor's growth hundreds of times, and decide whether there is any. A full layer can jam, since a step's products need their whole size in it, which can give a false lack of growth. Growth can be very sensitive to those sizes: making one residue 7% smaller cut one cycle's a hundredfold, and giving fragments that differ only in H their own sizes, in place of one, moved some onsets by over 200 K, in several functionals alike. Growth counts as the film's where it's near its composition, the precursor doesn't go on depositing with its residues, and no one foreign solid stays favoured, with over one atom a nm² of its foreign elements on the face, through all the doses (in unlimited growth, the precursor's) of the last cycle, or of most of the last ones where they swing. One usually is after some dose, so a real film may be impure. Growth doesn't count as self-limited where a longer dose of the precursor, or of a co-reactant with Al or Zn, was found to raise the deposit steeply, to several layers. All four functionals put every checked deposition from a halide, a carbonyl or RuO4 too far uphill, by about half of its enthalpy's mean size, so a lack of growth, or etching, may be false even where they agree. This model missed our pass mark against published processes (70% of each outcome right, and temperatures within 50 K, better than guessing their median and 75% in order). So did an earlier version, whose cases guided its changes. It ran at its own doses, on flat faces, and is fitted to no case, but wasn't built blind to any. Growth counted, self-limited or not, at any temperature that the paper tried, unless one foreign solid stayed favoured. The figures are rev-vdW-DF2's. Its new cases are too few for a pass. Of 6 processes that grew the metal, it grew it in 3, but all of those are just old cases with one more dose. In 6 that grew an oxide or a nitride, it grew no metal, but nothing else either. For 7 precursors, its temperatures of decomposition were a mean 219 K from the published ones (42% of the absolute temperature; +162 K with its sign), or 120 K (23%; +40 K) if their carbon can become graphite, against 85 K for guessing their median. Many of the published ones are only upper bounds, and one is disputed. On the old cases, which are no test of the changes, it grew the metal in 19 of the 24 that did (RPBE in 4, and rev-vdW-DF2 in 2 if every adsorbate crowds every other), and wrongly in 3 of the 11 that didn't. It was off by 78 K (16%; +58 K) in 18 lowest reported temperatures of growth, against 47 K for guessing, and by 267 K (50%; +255 K) in 8 of decomposition, or 126 K (24%; +37 K) with graphite, against 86 K. Temperatures outside 50 to 650 °C count as those ends, and without graphite 9 of the 15 precursors didn't decompose below 650 °C. Most of the processes that grew the metal burn the ligands of Ru, Rh or Ir, and none confirms the model's growth from a chloride, or of a silicide or an aluminide. The model also missed our pass mark on published processes for Co, Cu, Ni, Pt, W and four nitrides, with no silicide or aluminide among them. They were listed beforehand, but the model was then changed after runs on closely related cycles, and a few weren't calculated. In rev-vdW-DF2 it grew the metal in 13 of 15 that did (7 if every adsorbate crowds every other, and 4 in RPBE), though two of those were only a Cu precursor's own decomposition. The count stayed at 13 until more of nitrogen's steps were added, which made it 14, but that came after these results had been seen, so the gain is no test. It grew the metal in just 2 of 12 more that had been set aside as poorer tests. It grew a conducting nitride in 2 of 10 that did, and only from 450 °C. Of 28 that gave an oxide, another nitride or nothing, it wrongly grew the conductor in 11 (4 with that crowding), and nothing in 14. With O₂ or O₃ as the only co-reactant, all 12 processes of Co, Cu, Ni and W really gave oxides, but it gave the metal in 7. It was off by a mean 122 K (23% of the absolute temperature; +89 K with its sign) in 11 lowest reported temperatures of growth, most of all on the nitrides, against 79 K for guessing their median. In 11 temperatures of decomposition, many only bounds and none on Cu or Ni, it was off by 264 K (51%; +264 K), or 135 K (26%; +84 K) with graphite, against 66 K. Those figures count as 650 °C the 2 that didn't grow below that, and the 7 that didn't decompose (1 with graphite)."], "members": [{"member": "Cu(111)", "note": "As the precursor lands, a ligand already lets go of much of its hold on the metal, so its binding includes that, and its first barriers aren't those of the whole molecule. Whether a search finds such a form is partly chance, and can make similar precursors' binding differ by over 2 eV. The precursor's carbon has no sink in the model's main runs, so any that stays shuts the face, and limits the growth by assumption. A lack of deposition by the precursor alone, or a window's upper end, is therefore no sign that it's stable. In the other limit, if its carbon can also become graphite with no barrier, which may be too easy, the precursor alone first goes on depositing at 50 °C in rev-vdW-DF2. Only bare C atoms and chains become graphite, so any other fragments can jam the face, and delay that by over 100 K.", "rev-vdW-DF2": 0.0, "r²SCAN+rVV10": 0.0, "optB88-vdW": 0.0, "RPBE": 0.0}, {"member": "η₂-CuAl(001)", "note": "As the precursor lands, a ligand already lets go of much of its hold on the metal, so its binding includes that, and its first barriers aren't those of the whole molecule. Whether a search finds such a form is partly chance, and can make similar precursors' binding differ by over 2 eV. The precursor's carbon has no sink in the model's main runs, so any that stays shuts the face, and limits the growth by assumption. A lack of deposition by the precursor alone, or a window's upper end, is therefore no sign that it's stable. In the other limit, if its carbon can also become graphite with no barrier, which may be too easy, the precursor alone still stops up to 650 °C in rev-vdW-DF2. Other residues, or fragments that don't reach bare C, can still shut the face, so that is no sign of stability either. No calculated solid limits how fast AlH3 can leave, so that volatility is assumed. Near or below the simulated amounts of F* and O*, DFT's layers rebuild the face or react, so their saturation is unsure, and a real face may go on reacting.", "rev-vdW-DF2": 0.0, "r²SCAN+rVV10": 0.0, "optB88-vdW": 0.0, "RPBE": 0.0}, {"member": "θ-CuAl₂(001)", "note": "As the precursor lands, a ligand already lets go of much of its hold on the metal, so its binding includes that, and its first barriers aren't those of the whole molecule. Whether a search finds such a form is partly chance, and can make similar precursors' binding differ by over 2 eV. The precursor's carbon has no sink in the model's main runs, so any that stays shuts the face, and limits the growth by assumption. A lack of deposition by the precursor alone, or a window's upper end, is therefore no sign that it's stable. In the other limit, if its carbon can also become graphite with no barrier, which may be too easy, the precursor alone still stops up to 650 °C in rev-vdW-DF2. Other residues, or fragments that don't reach bare C, can still shut the face, so that is no sign of stability either. No calculated solid limits how fast AlH3 can leave, so that volatility is assumed. Near or below the simulated amounts of F* and O*, DFT's layers rebuild the face or react, so their saturation is unsure, and a real face may go on reacting.", "rev-vdW-DF2": 0.0, "r²SCAN+rVV10": 0.0, "optB88-vdW": 0.0, "RPBE": 0.0}, {"member": "θ-CuAl₂(101)", "note": "As the precursor lands, a ligand already lets go of much of its hold on the metal, so its binding includes that, and its first barriers aren't those of the whole molecule. Whether a search finds such a form is partly chance, and can make similar precursors' binding differ by over 2 eV. The precursor's carbon has no sink in the model's main runs, so any that stays shuts the face, and limits the growth by assumption. A lack of deposition by the precursor alone, or a window's upper end, is therefore no sign that it's stable. In the other limit, if its carbon can also become graphite with no barrier, which may be too easy, the precursor alone still stops up to 650 °C in rev-vdW-DF2. Other residues, or fragments that don't reach bare C, can still shut the face, so that is no sign of stability either. No calculated solid limits how fast AlH3 can leave, so that volatility is assumed. In r²SCAN+rVV10 the equations couldn't be integrated at some temperatures up to 400 °C, which count as giving no growth. Near or below the simulated amounts of F* and O*, DFT's layers rebuild the face or react, so their saturation is unsure, and a real face may go on reacting.", "rev-vdW-DF2": 0.0, "r²SCAN+rVV10": 0.0, "optB88-vdW": 0.0, "RPBE": 0.0}], "agreement": {"margin": 25.0, "all methods but RPBE": {"on_each_member's_sign": {"agree": 0, "disagree": 0, "too_close_to_tell": 4}, "on_each_pair's_order": {"agree": 0, "disagree": 0, "too_close_to_tell": 6}}, "all methods": {"on_each_member's_sign": {"agree": 0, "disagree": 0, "too_close_to_tell": 4}, "on_each_pair's_order": {"agree": 0, "disagree": 0, "too_close_to_tell": 6}}, "r²SCAN+rVV10 against rev-vdW-DF2": {"on_each_member's_sign": {"agree": 0, "disagree": 0, "too_close_to_tell": 4}, "on_each_pair's_order": {"agree": 0, "disagree": 0, "too_close_to_tell": 6}, "mean_difference": 0.0, "mean_absolute_difference_as_percent_of_the_mean_size": null, "mean_absolute_difference_in_changes_between_members_as_percent_of_their_mean_size": null}, "optB88-vdW against rev-vdW-DF2": {"on_each_member's_sign": {"agree": 0, "disagree": 0, "too_close_to_tell": 4}, "on_each_pair's_order": {"agree": 0, "disagree": 0, "too_close_to_tell": 6}, "mean_difference": 0.0, "mean_absolute_difference_as_percent_of_the_mean_size": null, "mean_absolute_difference_in_changes_between_members_as_percent_of_their_mean_size": null}, "RPBE against rev-vdW-DF2": {"on_each_member's_sign": {"agree": 0, "disagree": 0, "too_close_to_tell": 4}, "on_each_pair's_order": {"agree": 0, "disagree": 0, "too_close_to_tell": 6}, "mean_difference": 0.0, "mean_absolute_difference_as_percent_of_the_mean_size": null, "mean_absolute_difference_in_changes_between_members_as_percent_of_their_mean_size": null}}}]}